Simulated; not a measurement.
{"material": "amorphous Si₆₈Y₁₉La₁₃ oxynitride with 29% N", "family": "silicate, aluminate and oxynitride glasses", "design": {"Al": 0, "Mg": 0, "Sr": 0, "La": 13, "Y": 19, "Sc": 0, "Ta": 0, "Ti": 0, "nitrogen": 29}, "nominal_atomic_percent": {"Si": 26.08, "Y": 7.29, "La": 4.99, "O": 43.77, "N": 17.88}, "method": "One small cell of this glass, which a learned potential quenched from the melt. r²SCAN in the DFT code relaxed the atoms without spin, in a cell whose volume the potential had set, and HSE06 was run on the result. A gap lies between a cell's highest filled and lowest empty levels at Γ, so tail and defect states count. The formation energy is from the elements' crystals and O₂ and N₂ molecules, with no correction. The quench is many orders of magnitude faster than any real melt's, and the glass has no hydrogen or pores, so a deposited film may be denser or lighter. This composition may crystallise, unmix or lose nitrogen when it is really melted.", "check_against_measurements": "None of these values has been checked against measurements.", "atoms_in_the_cell": {"La": 4, "N": 14, "O": 36, "Si": 21, "Y": 6}, "shows_crystalline_order": false, "formation_energy_ev_per_atom": -2.613, "r2scan_gap_ev": 3.859, "hse06_gap_ev": 4.894, "relaxation": {"converged": true, "steps": 9, "energy_change_ev": -0.152, "largest_force_left_ev_per_angstrom": 0.054}, "structure_from_the_learned_potential": {"cubic_cell_side_angstrom": 10.293, "positions_angstrom": {"La": [[2.48, 1.36, 4.569], [8.196, 8.312, 1.857], [7.896, 9.412, 8.161], [5.468, 8.903, 4.569]], "N": [[5.42, 8.256, 9.201], [6.722, 10.146, 0.536], [2.89, 5.886, 1.802], [8.973, 6.962, 4.376], [1.838, 8.543, 1.632], [0.15, 9.982, 3.804], [0.981, 3.731, 1.321], [2.422, 4.552, 7.024], [9.746, 9.718, 1.012], [3.639, 3.183, 0.828], [9.016, 4.353, 3.064], [3.807, 6.603, 8.374], [7.81, 5.138, 5.754], [5.293, 5.558, 0.487]], "O": [[1.049, 6.303, 8.862], [0.263, 4.867, 5.39], [3.671, 9.806, 3.311], [5.114, 0.83, 5.234], [10.176, 3.84, 7.918], [1.816, 10.127, 6.268], [7.645, 9.743, 3.633], [8.91, 9.989, 5.974], [5.644, 0.656, 7.978], [6.629, 5.824, 8.482], [5.242, 7.961, 1.563], [2.883, 9.345, 8.582], [9.073, 4.524, 0.24], [3.956, 2.298, 6.928], [4.323, 8.614, 6.488], [1.626, 7.101, 3.894], [8.695, 1.828, 4.23], [4.948, 4.576, 5.995], [6.642, 3.481, 4.007], [8.411, 1.537, 9.588], [6.848, 7.917, 6.169], [9.131, 7.256, 7.036], [0.167, 6.38, 1.712], [1.763, 1.342, 8.732], [4.864, 6.348, 3.483], [1.088, 2.44, 5.905], [2.78, 3.763, 3.482], [7.738, 2.208, 1.821], [6.0, 2.57, 10.286], [6.573, 2.717, 6.53], [2.001, 7.035, 6.458], [8.696, 7.623, 9.784], [4.02, 10.041, 0.63], [1.864, 0.724, 1.928], [0.241, 9.491, 8.236], [4.556, 3.889, 8.739]], "Si": [[5.361, 6.45, 9.212], [5.427, 9.138, 0.371], [5.448, 1.513, 6.631], [2.566, 4.019, 1.838], [6.52, 4.033, 5.551], [2.986, 9.787, 1.881], [1.63, 10.241, 7.851], [0.565, 9.932, 2.183], [0.823, 3.839, 6.588], [4.084, 8.304, 8.01], [9.174, 5.267, 4.535], [4.959, 3.891, 0.106], [8.009, 2.921, 3.242], [1.639, 6.959, 2.297], [4.59, 6.385, 1.871], [9.951, 4.719, 1.602], [7.235, 1.488, 0.421], [8.891, 0.201, 4.423], [2.251, 6.153, 7.79], [8.038, 6.916, 5.835], [3.993, 3.919, 7.222]], "Y": [[0.022, 2.565, 9.78], [3.043, 5.624, 4.693], [0.426, 8.319, 5.561], [8.785, 5.666, 8.632], [0.493, 8.173, 9.926], [3.917, 1.481, 9.386]]}}, "structure_relaxed_by_dft": {"cubic_cell_side_angstrom": 10.293, "positions_angstrom": {"La": [[2.489, 1.353, 4.558], [8.193, 8.243, 1.891], [7.916, 9.346, 8.118], [5.508, 8.926, 4.544]], "N": [[5.408, 8.26, 9.202], [6.677, 10.194, 0.524], [2.904, 5.867, 1.853], [8.968, 6.987, 4.383], [1.82, 8.52, 1.657], [0.15, 9.984, 3.815], [0.98, 3.71, 1.347], [2.415, 4.556, 7.012], [9.707, 9.635, 1.038], [3.66, 3.201, 0.837], [9.0, 4.352, 3.072], [3.805, 6.615, 8.355], [7.807, 5.153, 5.737], [5.296, 5.584, 0.48]], "O": [[1.05, 6.273, 8.841], [0.238, 4.873, 5.39], [3.674, 9.802, 3.288], [5.139, 0.85, 5.218], [10.171, 3.84, 7.88], [1.827, 10.139, 6.28], [7.652, 9.733, 3.646], [8.905, 9.991, 5.978], [5.627, 0.672, 7.972], [6.615, 5.838, 8.461], [5.202, 7.986, 1.568], [2.889, 9.339, 8.567], [9.089, 4.529, 0.253], [3.953, 2.308, 6.921], [4.349, 8.627, 6.469], [1.617, 7.078, 3.908], [8.69, 1.827, 4.253], [4.957, 4.587, 6.003], [6.631, 3.466, 4.04], [8.443, 1.596, 9.657], [6.854, 7.926, 6.173], [9.127, 7.25, 7.042], [0.173, 6.357, 1.736], [1.788, 1.342, 8.736], [4.92, 6.355, 3.465], [1.098, 2.443, 5.883], [2.785, 3.744, 3.494], [7.704, 2.206, 1.859], [6.022, 2.615, 10.264], [6.568, 2.718, 6.558], [2.009, 7.046, 6.452], [8.699, 7.572, 9.765], [3.982, 10.043, 0.601], [1.831, 0.685, 1.905], [0.25, 9.495, 8.256], [4.544, 3.902, 8.735]], "Si": [[5.351, 6.464, 9.2], [5.409, 9.155, 0.37], [5.441, 1.524, 6.619], [2.565, 4.013, 1.852], [6.535, 4.031, 5.579], [2.971, 9.766, 1.876], [1.634, 10.239, 7.859], [0.546, 9.888, 2.189], [0.822, 3.838, 6.552], [4.088, 8.309, 7.984], [9.163, 5.285, 4.526], [4.968, 3.912, 0.104], [7.995, 2.919, 3.272], [1.645, 6.942, 2.309], [4.587, 6.4, 1.87], [9.956, 4.706, 1.62], [7.234, 1.518, 0.441], [8.889, 0.196, 4.429], [2.249, 6.152, 7.771], [8.039, 6.925, 5.838], [3.984, 3.927, 7.212]], "Y": [[0.052, 2.618, 9.75], [3.075, 5.635, 4.66], [0.432, 8.335, 5.561], [8.786, 5.644, 8.623], [0.487, 8.136, 9.929], [3.945, 1.48, 9.367]]}}, "run_times": ["a learned potential's quench at 7 K/ps in LAMMPS, 4 melts to a run, 4 runs (399 to 401 atoms): 3,395 to 3,739 s each on 4 vCPUs (AMD EPYC).", "a learned potential's quench of 6 small cells in LAMMPS (78 atoms): 186 s on 4 vCPUs (AMD EPYC).", "r²SCAN relaxation, 6 runs (78 to 81 atoms): 37 to 73 s each on 16 vCPUs (Intel Xeon).", "r²SCAN single point, 6 runs (78 to 81 atoms): 7 to 15 s each on 16 vCPUs (Intel Xeon).", "HSE06 single point, 6 runs (78 to 81 atoms): 17 to 47 s each on 16 vCPUs (Intel Xeon)."]}